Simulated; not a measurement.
{"material": "P4/nmm BiOF(001) on I4/mmm Ba₂ZrO₄(001)", "family": "junctions of semiconductors and insulators", "design": {"substrate": "Ba2ZrO4", "film": "BiOF", "fit": 1}, "method": "One abrupt interface between two stoichiometric slabs in vacuum, at 0 K, with the film strained to the substrate. Indices are on the axes of each space group's standard setting. Each crystal was relaxed beforehand in r²SCAN+rVV10 in VASP. The learned potential PET-MAD ranked its faces and endings, and with D3 chose the arrangement, and but for magnetic metals and some other magnets set the film's thinning and inner displacements and each slab's far face, which DFT holds as they are. r²SCAN+rVV10 in our DFT code (PAW, 480 eV, dipole correction) relaxed up to 6 Å on each side of the interface, and the same atoms of each slab alone, for up to three pairs of endings. The values are those of the pair with the highest work of separation less the cost of its two cuts, which is the potential's less what the bare slabs gain in DFT. Band edges are those of the unstrained bulk crystals in HSE06, plus any spin–orbit shift, lined up by the atoms' potentials in each slab's middle, and followed to the interface along any field there. The spin–orbit shifts of BiOF are HSE06's own, on that build. They're how far the whole zone's edges move, against the mean potential, when the coupling is turned on. The spin–orbit shifts of Ba₂ZrO₄ are from r²SCAN in VASP.", "check_against_measurements": {"summary": "The valence offsets were compared with published measurements on 103 pairs, whatever face was measured, and the conduction offsets on 40, many of them derived from measured gaps. They were 0.91 and 0.93 eV off (root mean square). Half of the valence offsets were within 0.38 eV, but 19 missed by over 1 eV, and the worst by 3.9 eV. Sorted afterwards, those with a face that is said to be made neutral by a partly filled plane, or with a warning of a field, did no better than predicting no change, and those with a gap of over 6 eV were about 1.2 eV off. The work and the dipole are unchecked. About a fifth of the library was added after this comparison: most of its magnets, ordered alloys and semimetals, every crystal of over 24 atoms, and those with Pr, Nd or a noble gas.", "properties": {"valence offset": {"bar": "missed, with a mean error in a change of 0.92 eV, against a bar of 0.35 and 1.76 for predicting no change", "least_change_taken_as_resolved": "0.95 eV"}, "conduction offset": {"bar": "missed, with a mean error in a change of 0.70 eV, against a bar of 0.35 and 1.42 for predicting no change", "least_change_taken_as_resolved": "0.95 eV"}}}, "known_limit": "Our DFT code often warns that a k-mesh, which is shifted off Γ, lacks the crystal's symmetry. For 107 bulk crystals with that warning, the HSE06 gaps were within 0.1 eV of VASP's. Its effect on the slabs is untested.", "warnings": ["Nothing tests how far the two crystals would react in time, or whether this interface could be grown. Other faces, endings or oxygen contents can give very different values."], "caution": "Some of these results are doubtful; see the notes after them.", "substrate": {"formula": "Ba2ZrO4", "space_group": "I4/mmm", "lattice_lengths_A": [4.182, 4.182, 13.431], "face": "(001)", "cells_in_the_ending": 1, "outer_planes_before_relaxing": "BaO, ZrO₂ at 2.1 Å", "on_the_relaxed_bare_face": "each element's outermost atom lies at a depth of 0.0 Å for O, 0.1 Å for Ba and 2.1 Å for Zr", "hse06_gap_eV": 4.61, "r2scan_rvv10_gap_without_spin_orbit_coupling_eV": 3.61, "spin_orbit_coupling_included": true, "bare_ionisation_energy_eV": 4.71, "bare_electron_affinity_eV": 0.11}, "film": {"formula": "BiOF", "space_group": "P4/nmm", "lattice_lengths_A": [3.729, 3.729, 6.179], "face": "(001)", "cells_in_the_ending": 1, "outer_planes_before_relaxing": "F, Bi at 0.8 Å, O₂ at 2.1 Å", "on_the_relaxed_bare_face": "each element's outermost atom lies at a depth of 0.0 Å for F, 0.8 Å for Bi and 2.1 Å for O", "note": "The lattice lengths are the unstrained crystal's, and the bare levels the strained film's.", "hse06_gap_eV": 4.09, "r2scan_rvv10_gap_without_spin_orbit_coupling_eV": 3.78, "spin_orbit_coupling_included": true, "bare_ionisation_energy_eV": 7.47, "bare_electron_affinity_eV": 3.38}, "fit": "5 cells of BiOF(001) on 4 of Ba₂ZrO₄(001), with [2-10] along [010], in 69.9 Å² and 174 atoms; the film is strained by +0.3% and +0.3% in the plane and −0.1% along its normal", "values": {"valence_offset_eV": -0.92, "conduction_offset_eV": -1.44, "work_of_separation_J_per_m2": 0.63, "shortest_distance_across_A": 2.12, "interface_dipole_eV": 1.83, "alignment": "staggered (type II), with the lower conduction edge in BiOF and the higher valence edge in Ba₂ZrO₄"}, "standard_errors": {}, "definitions": {"valence_offset_eV": "The film's valence edge less the substrate's.", "conduction_offset_eV": "The film's conduction edge less the substrate's.", "work_of_separation_J_per_m2": "The energy to part the interface into two relaxed slabs, with the film still strained.", "shortest_distance_across_A": "The shortest distance between an atom of the substrate and one of the film.", "interface_dipole_eV": "How far joining raises the film's levels against the substrate's, from where a common vacuum level puts them."}, "search": ["the learned potential PET-MAD, with D3's dispersion, relaxed 32 placings, and has a work of separation of 0.68 J/m² for this one", "Ba₂ZrO₄ ends, before relaxing and in one cell of its face, in BaO, ZrO₂ at 2.1 Å", "BiOF ends, before relaxing and in one cell of its face, in F, Bi at 0.8 Å, O₂ at 2.1 Å"], "other_endings": [], "bonding": "shortest distance across 2.12 Å (Bi–O, the film's atom first); contacts within 1.17 times their covalent radii and 0.7 Å of both atoms' shortest: Bi–O 1.4 per nm² at 2.12 Å, F–Ba 7.1 per nm² at 2.62–2.90 Å", "structure": {"cell_A": [[8.363, 0.0, 0.0], [0.0, 8.363, 0.0], [0.0, 0.0, 50.4]], "symbols": "O Ba Zr O O Ba O O Ba Zr O O Ba O O Ba Zr O O Ba O O Ba Zr O O Ba O O Ba Zr O O Ba O O Ba Zr O O Ba O O Ba Zr O O Ba O O Ba Zr O O Ba O O Ba Zr O O Ba O O Ba Zr O O Ba O O Ba Zr O O Ba O O Ba Zr O O Ba O F Bi O O Bi F F Bi O O Bi F F Bi O O Bi F F Bi O O Bi F F Bi O O Bi F F Bi O O Bi F F Bi O O Bi F F Bi O O Bi F F Bi O O Bi F F Bi O O Bi F F Bi O O Bi F F Bi O O Bi F F Bi O O Bi F F Bi O O Bi F F Bi O O Bi F", "substrate_atoms": 84, "positions_from_the_learned_potential_A": [[8.35, 0.0, 6.79], [2.09, 2.09, 6.91], [8.36, 0.0, 8.86], [2.09, 8.36, 8.86], [8.36, 2.09, 8.86], [2.09, 2.09, 10.87], [8.36, 0.01, 11.01], [2.09, 2.09, 13.47], [0.0, 0.0, 13.61], [2.09, 2.09, 15.59], [0.0, 2.09, 15.59], [2.09, 0.0, 15.59], [0.0, 0.0, 17.57], [2.09, 2.09, 17.71], [0.02, 0.07, 20.13], [2.06, 2.07, 20.33], [0.01, 8.34, 22.33], [2.11, 0.01, 22.28], [8.33, 2.06, 22.42], [2.21, 2.11, 24.29], [0.03, 8.02, 24.33], [8.35, 4.19, 6.79], [2.09, 6.28, 6.91], [8.36, 4.18, 8.86], [2.09, 4.18, 8.86], [8.36, 6.27, 8.86], [2.09, 6.27, 10.87], [8.36, 4.19, 11.01], [2.09, 6.27, 13.47], [0.0, 4.18, 13.61], [2.09, 6.27, 15.59], [0.0, 6.27, 15.59], [2.09, 4.18, 15.59], [0.0, 4.18, 17.57], [2.09, 6.27, 17.71], [8.34, 4.02, 20.14], [2.12, 6.29, 20.33], [8.36, 4.17, 22.3], [2.09, 4.16, 22.26], [0.03, 6.24, 22.11], [1.98, 6.2, 24.28], [8.36, 4.27, 24.35], [4.17, 0.0, 6.79], [6.28, 2.09, 6.91], [4.18, 0.0, 8.86], [6.27, 8.36, 8.86], [4.18, 2.09, 8.86], [6.27, 2.09, 10.87], [4.18, 0.01, 11.01], [6.27, 2.09, 13.47], [4.18, 0.0, 13.61], [6.27, 2.09, 15.59], [4.18, 2.09, 15.59], [6.27, 0.0, 15.59], [4.18, 0.0, 17.57], [6.27, 2.09, 17.71], [4.19, 8.28, 20.14], [6.3, 2.07, 20.33], [4.19, 0.03, 22.32], [6.28, 8.32, 22.27], [4.19, 2.11, 22.13], [6.3, 2.2, 24.34], [4.25, 0.28, 24.35], [4.17, 4.19, 6.79], [6.28, 6.28, 6.91], [4.18, 4.18, 8.86], [6.27, 4.18, 8.86], [4.18, 6.27, 8.86], [6.27, 6.27, 10.87], [4.18, 4.19, 11.01], [6.27, 6.27, 13.47], [4.18, 4.18, 13.61], [6.27, 6.27, 15.59], [4.18, 6.27, 15.59], [6.27, 4.18, 15.59], [4.18, 4.18, 17.57], [6.27, 6.27, 17.71], [4.2, 4.31, 20.14], [6.25, 6.28, 20.33], [4.18, 4.19, 22.3], [6.27, 4.19, 22.31], [4.19, 6.29, 22.42], [6.22, 6.32, 24.3], [4.14, 4.05, 24.37], [0.18, 3.14, 43.61], [3.05, 2.16, 42.78], [2.09, 3.88, 41.48], [1.25, 1.37, 41.48], [0.45, 3.04, 40.19], [2.84, 2.21, 39.32], [0.4, 3.04, 37.46], [2.92, 2.21, 36.61], [2.08, 3.88, 35.31], [1.24, 1.37, 35.31], [0.4, 3.04, 34.02], [2.91, 2.2, 33.17], [0.53, 3.18, 31.23], [2.83, 2.24, 30.39], [2.08, 3.9, 29.11], [1.19, 1.38, 29.11], [0.38, 3.02, 27.81], [2.56, 2.23, 26.94], [1.85, 8.16, 43.61], [4.73, 7.17, 42.78], [3.76, 0.53, 41.48], [2.93, 6.39, 41.48], [2.13, 8.06, 40.19], [4.51, 7.23, 39.32], [2.07, 8.06, 37.46], [4.59, 7.22, 36.61], [3.75, 0.53, 35.31], [2.91, 6.39, 35.31], [2.08, 8.06, 34.02], [4.59, 7.22, 33.17], [2.25, 7.94, 31.22], [4.52, 7.25, 30.47], [3.72, 0.54, 29.12], [2.97, 6.4, 29.06], [2.08, 8.07, 27.89], [4.86, 6.65, 26.77], [5.2, 1.47, 43.61], [8.07, 0.48, 42.78], [7.11, 2.2, 41.48], [6.27, 8.06, 41.48], [5.47, 1.37, 40.19], [7.86, 0.54, 39.32], [5.42, 1.37, 37.46], [7.93, 0.53, 36.61], [7.1, 2.2, 35.31], [6.26, 8.06, 35.31], [5.42, 1.37, 34.02], [7.93, 0.53, 33.17], [5.58, 1.12, 31.23], [7.83, 0.46, 30.47], [7.06, 2.23, 29.19], [6.27, 8.06, 29.04], [5.46, 1.47, 27.87], [7.65, 1.11, 26.86], [6.87, 6.49, 43.61], [1.38, 5.5, 42.78], [0.42, 7.22, 41.48], [7.94, 4.72, 41.48], [7.14, 6.38, 40.19], [1.17, 5.56, 39.32], [7.09, 6.38, 37.46], [1.24, 5.55, 36.61], [0.41, 7.22, 35.31], [7.93, 4.71, 35.31], [7.1, 6.39, 34.02], [1.24, 5.55, 33.17], [7.13, 6.6, 31.2], [1.32, 5.51, 30.44], [0.43, 7.24, 29.08], [7.93, 4.74, 29.16], [7.07, 6.35, 27.92], [1.69, 5.67, 26.89], [3.52, 4.81, 43.61], [6.4, 3.83, 42.78], [5.43, 5.55, 41.48], [4.6, 3.05, 41.48], [3.8, 4.71, 40.19], [6.18, 3.89, 39.32], [3.75, 4.71, 37.46], [6.26, 3.88, 36.61], [5.42, 5.55, 35.31], [4.59, 3.04, 35.31], [3.75, 4.71, 34.02], [6.26, 3.88, 33.17], [3.64, 4.86, 31.23], [6.25, 3.9, 30.42], [5.45, 5.53, 29.13], [4.57, 3.03, 29.2], [3.76, 4.74, 27.72], [6.17, 3.64, 26.97]], "relaxed_positions_A": [[8.35, 0.0, 6.79], [2.09, 2.09, 6.91], [8.36, 0.0, 8.86], [2.09, 8.36, 8.86], [8.36, 2.09, 8.86], [2.09, 2.09, 10.87], [8.36, 0.01, 11.01], [2.09, 2.09, 13.47], [0.0, 0.0, 13.61], [2.09, 2.09, 15.59], [0.0, 2.09, 15.59], [2.09, 0.0, 15.59], [0.0, 0.0, 17.57], [2.09, 2.09, 17.71], [0.01, 0.03, 20.14], [2.04, 2.07, 20.33], [-0.01, 8.35, 22.31], [2.09, 0.03, 22.28], [8.32, 2.08, 22.36], [2.11, 2.06, 24.32], [-0.0, 8.15, 24.31], [8.35, 4.19, 6.79], [2.09, 6.28, 6.91], [8.36, 4.18, 8.86], [2.09, 4.18, 8.86], [8.36, 6.27, 8.86], [2.09, 6.27, 10.87], [8.36, 4.19, 11.01], [2.09, 6.27, 13.47], [0.0, 4.18, 13.61], [2.09, 6.27, 15.59], [0.0, 6.27, 15.59], [2.09, 4.18, 15.59], [0.0, 4.18, 17.57], [2.09, 6.27, 17.71], [8.29, 4.08, 20.18], [2.08, 6.33, 20.33], [8.34, 4.18, 22.34], [2.09, 4.18, 22.33], [0.0, 6.25, 22.17], [1.96, 6.27, 24.29], [8.39, 4.2, 24.36], [4.17, 0.0, 6.79], [6.28, 2.09, 6.91], [4.18, 0.0, 8.86], [6.27, 8.36, 8.86], [4.18, 2.09, 8.86], [6.27, 2.09, 10.87], [4.18, 0.01, 11.01], [6.27, 2.09, 13.47], [4.18, 0.0, 13.61], [6.27, 2.09, 15.59], [4.18, 2.09, 15.59], [6.27, 0.0, 15.59], [4.18, 0.0, 17.57], [6.27, 2.09, 17.71], [4.17, 8.37, 20.19], [6.3, 2.07, 20.33], [4.18, 0.04, 22.37], [6.27, 8.34, 22.27], [4.17, 2.16, 22.33], [6.4, 2.09, 24.41], [4.23, 0.2, 24.37], [4.17, 4.19, 6.79], [6.28, 6.28, 6.91], [4.18, 4.18, 8.86], [6.27, 4.18, 8.86], [4.18, 6.27, 8.86], [6.27, 6.27, 10.87], [4.18, 4.19, 11.01], [6.27, 6.27, 13.47], [4.18, 4.18, 13.61], [6.27, 6.27, 15.59], [4.18, 6.27, 15.59], [6.27, 4.18, 15.59], [4.18, 4.18, 17.57], [6.27, 6.27, 17.71], [4.21, 4.27, 20.24], [6.28, 6.31, 20.32], [4.16, 4.21, 22.24], [6.22, 4.22, 22.46], [4.16, 6.28, 22.45], [6.25, 6.34, 24.32], [3.96, 4.25, 24.83], [0.24, 3.09, 43.57], [3.11, 2.11, 42.75], [2.15, 3.83, 41.45], [1.31, 1.32, 41.44], [0.51, 2.99, 40.16], [2.9, 2.16, 39.29], [0.46, 2.99, 37.43], [2.98, 2.16, 36.58], [2.14, 3.83, 35.28], [1.3, 1.32, 35.28], [0.47, 2.99, 33.99], [2.98, 2.15, 33.14], [0.43, 2.69, 31.29], [2.96, 2.18, 30.34], [2.07, 3.76, 29.17], [1.31, 1.27, 29.03], [0.49, 2.97, 27.85], [2.86, 2.25, 26.84], [1.91, 8.11, 43.57], [4.79, 7.12, 42.75], [3.82, 0.48, 41.45], [2.99, 6.34, 41.44], [2.19, 8.01, 40.16], [4.57, 7.18, 39.29], [2.13, 8.01, 37.43], [4.65, 7.17, 36.58], [3.81, 0.48, 35.28], [2.97, 6.34, 35.28], [2.14, 8.01, 33.99], [4.65, 7.17, 33.14], [1.9, 8.08, 31.28], [4.68, 7.09, 30.37], [3.82, 0.45, 29.07], [2.97, 6.39, 29.15], [2.18, 7.94, 27.9], [4.75, 6.56, 26.62], [5.26, 1.42, 43.57], [8.13, 0.43, 42.75], [7.17, 2.15, 41.45], [6.33, 8.01, 41.44], [5.53, 1.32, 40.16], [7.92, 0.49, 39.29], [5.48, 1.32, 37.43], [7.99, 0.48, 36.58], [7.16, 2.15, 35.28], [6.32, 8.01, 35.28], [5.48, 1.32, 33.99], [7.99, 0.48, 33.14], [5.75, 1.26, 31.28], [8.02, 0.48, 30.55], [7.19, 2.19, 29.1], [6.32, 8.01, 29.02], [5.54, 1.34, 27.9], [7.69, 1.09, 26.72], [6.93, 6.44, 43.57], [1.44, 5.45, 42.75], [0.48, 7.17, 41.45], [8.0, 4.67, 41.44], [7.21, 6.33, 40.16], [1.23, 5.51, 39.29], [7.15, 6.33, 37.43], [1.3, 5.5, 36.58], [0.47, 7.17, 35.28], [7.99, 4.66, 35.28], [7.16, 6.34, 33.99], [1.3, 5.5, 33.14], [7.17, 6.57, 31.26], [1.4, 5.48, 30.34], [0.47, 7.14, 29.03], [8.0, 4.67, 29.08], [7.14, 6.3, 27.92], [1.78, 5.5, 26.78], [3.58, 4.76, 43.57], [6.46, 3.78, 42.75], [5.5, 5.5, 41.45], [4.66, 3.0, 41.44], [3.86, 4.66, 40.16], [6.25, 3.84, 39.29], [3.81, 4.66, 37.43], [6.32, 3.83, 36.58], [5.48, 5.5, 35.28], [4.65, 2.99, 35.28], [3.81, 4.66, 33.99], [6.32, 3.83, 33.14], [3.84, 4.72, 31.24], [6.26, 3.8, 30.37], [5.56, 5.51, 29.12], [4.69, 2.91, 29.16], [3.92, 4.47, 26.94], [6.17, 3.79, 26.74]], "largest_force_eV_per_A": 0.068}, "notes_on_the_results": {"warnings": ["The crystals have begun to react or mix, and the values include that. These atoms have lost at least half of their shortest bonds to their own crystal, and are bonded to the other: 1 Bi of BiOF (from O to O).", "The comparison with measurements had no search of the whole zone, and took every spin–orbit shift from r²SCAN, so it doesn't test how the edges of BiOF are found here."]}, "run_times": ["structure search with the learned potential PET-MAD and D3 (174 atoms): 513 s on 16 vCPUs (AMD EPYC).", "r²SCAN+rVV10 potentials and edges of a bulk crystal in our DFT code, 2 runs (6 to 7 atoms): 4 to 8 s each on 16 vCPUs (AMD EPYC).", "HSE06 band edges of a bulk crystal in our DFT code, 2 runs (6 to 7 atoms): 6 to 9 s each on 16 vCPUs (AMD EPYC).", "r²SCAN+rVV10 relaxation of a slab in our DFT code, 3 runs (84 to 174 atoms): 79 to 1,473 s each on 16 vCPUs (AMD EPYC, Intel Xeon).", "r²SCAN+rVV10 single point of a slab in our DFT code, 3 runs (84 to 174 atoms): 86 to 395 s each on 16 vCPUs (AMD EPYC, Intel Xeon).", "HSE06 band edges of Ba₂ZrO₄, at listed points and over the zone, in our DFT code (7 atoms): 14 s on 16 vCPUs (AMD EPYC).", "HSE06 band edges of BiOF, at listed points and over the zone, in our DFT code (6 atoms): 12 s on 16 vCPUs (AMD EPYC).", "HSE06 band edges of BiOF over the zone, without and with spin–orbit coupling, each started from r²SCAN, in our DFT code (6 atoms): 38 s on 16 vCPUs (Intel Xeon)."]}